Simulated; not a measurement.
{"series": "Diffusion of Fe in place of Ti, with one Ti vacancy, along grain boundaries of TiN (rock salt)", "what_changes": "the boundary", "about": "These values are gathered from the members' own records, and the series may have further members that aren't given here. A pair of members is compared in the methods that have both. The methods disagree on it if two put it in opposite orders, each by more than any stated margin, and it's otherwise too close to tell if one is within that margin. Signs are counted likewise. A percentage is null where the mean size is within the margin. Agreement between methods doesn't show that they're right.", "quantities": [{"quantity": "migration barrier in the easiest direction, in eV", "methods_and_checks": ["r²SCAN forms and saddles in the DFT code, from a learned potential's search, with the other methods as single points on those structures, scaled to their own lattices. They're at 0 K, with one defect in a small periodic cell. Each migration barrier counts from the lowest state in its own cell, so a boundary that binds the mover can have a higher one than the crystal and still carry more. A migration barrier leaves out the cost of forming the defect. No antisites were sought. Too few measurements could be compared to pass or fail our migration barriers in conducting compounds. The mean error of r²SCAN was 1.56 eV for 3 loosely measured activation energies of guests in films of TiN (205% of their size, with all of ours too high). Such measurements disagree widely, and a film may have open gaps between its grains."], "members": [{"member": "Σ5 (310)[001] symmetric tilt boundary", "r²SCAN": 2.93, "PBEsol": 3.15, "RPBE": 2.74}, {"member": "Σ13 (510)[001] symmetric tilt boundary", "r²SCAN": 2.71, "PBEsol": 2.86, "RPBE": 2.53}, {"member": "Σ3 (112)[1-10] symmetric tilt boundary", "r²SCAN": 2.68, "PBEsol": 2.75, "RPBE": 2.27}], "agreement": {"margin": 0.05, "PBEsol against r²SCAN": {"on_each_member's_sign": {"agree": 3, "disagree": 0}, "on_each_pair's_order": {"agree": 2, "disagree": 0, "too_close_to_tell": 1}, "mean_difference": 0.147, "mean_absolute_difference_as_percent_of_the_mean_size": 5.3, "mean_absolute_difference_in_changes_between_members_as_percent_of_their_mean_size": 60.0}, "RPBE against r²SCAN": {"on_each_member's_sign": {"agree": 3, "disagree": 0}, "on_each_pair's_order": {"agree": 2, "disagree": 0, "too_close_to_tell": 1}, "mean_difference": -0.26, "mean_absolute_difference_as_percent_of_the_mean_size": 9.4, "mean_absolute_difference_in_changes_between_members_as_percent_of_their_mean_size": 92.0}}}, {"quantity": "segregation energy of the lowest state, in eV (negative where it's bound)", "methods_and_checks": ["r²SCAN forms and saddles in the DFT code, from a learned potential's search, with the other methods as single points on those structures, scaled to their own lattices. They're at 0 K, with one defect in a small periodic cell. Each migration barrier counts from the lowest state in its own cell, so a boundary that binds the mover can have a higher one than the crystal and still carry more. A migration barrier leaves out the cost of forming the defect. No antisites were sought. Too few measurements could be compared to pass or fail our migration barriers in conducting compounds. The mean error of r²SCAN was 1.56 eV for 3 loosely measured activation energies of guests in films of TiN (205% of their size, with all of ours too high). Such measurements disagree widely, and a film may have open gaps between its grains."], "members": [{"member": "Σ5 (310)[001] symmetric tilt boundary", "r²SCAN": -1.05, "PBEsol": -1.32, "RPBE": -1.12}, {"member": "Σ13 (510)[001] symmetric tilt boundary", "r²SCAN": -0.86, "PBEsol": -1.02, "RPBE": -0.93}, {"member": "Σ3 (112)[1-10] symmetric tilt boundary", "r²SCAN": -1.41, "PBEsol": -1.89, "RPBE": -1.45}], "agreement": {"margin": 0.05, "PBEsol against r²SCAN": {"on_each_member's_sign": {"agree": 3, "disagree": 0}, "on_each_pair's_order": {"agree": 3, "disagree": 0}, "mean_difference": -0.303, "mean_absolute_difference_as_percent_of_the_mean_size": 27.4, "mean_absolute_difference_in_changes_between_members_as_percent_of_their_mean_size": 58.2}, "RPBE against r²SCAN": {"on_each_member's_sign": {"agree": 3, "disagree": 0}, "on_each_pair's_order": {"agree": 3, "disagree": 0}, "mean_difference": -0.06, "mean_absolute_difference_as_percent_of_the_mean_size": 5.4, "mean_absolute_difference_in_changes_between_members_as_percent_of_their_mean_size": 5.5}}}, {"quantity": "migration barrier in the easiest direction less the perfect crystal's, in eV", "methods_and_checks": ["r²SCAN forms and saddles in the DFT code, from a learned potential's search, with the other methods as single points on those structures, scaled to their own lattices. They're at 0 K, with one defect in a small periodic cell. Each migration barrier counts from the lowest state in its own cell, so a boundary that binds the mover can have a higher one than the crystal and still carry more. A migration barrier leaves out the cost of forming the defect. No antisites were sought. Too few measurements could be compared to pass or fail our migration barriers in conducting compounds. The mean error of r²SCAN was 1.56 eV for 3 loosely measured activation energies of guests in films of TiN (205% of their size, with all of ours too high). Such measurements disagree widely, and a film may have open gaps between its grains."], "members": [{"member": "Σ5 (310)[001] symmetric tilt boundary", "r²SCAN": -0.3, "PBEsol": 0.0, "RPBE": -0.03}, {"member": "Σ13 (510)[001] symmetric tilt boundary", "r²SCAN": -0.51, "PBEsol": -0.3, "RPBE": -0.25}, {"member": "Σ3 (112)[1-10] symmetric tilt boundary", "r²SCAN": -0.54, "PBEsol": -0.41, "RPBE": -0.51}], "agreement": {"margin": 0.05, "PBEsol against r²SCAN": {"on_each_member's_sign": {"agree": 2, "disagree": 0, "too_close_to_tell": 1}, "on_each_pair's_order": {"agree": 2, "disagree": 0, "too_close_to_tell": 1}, "mean_difference": 0.213, "mean_absolute_difference_as_percent_of_the_mean_size": 47.4, "mean_absolute_difference_in_changes_between_members_as_percent_of_their_mean_size": 70.8}, "RPBE against r²SCAN": {"on_each_member's_sign": {"agree": 2, "disagree": 0, "too_close_to_tell": 1}, "on_each_pair's_order": {"agree": 2, "disagree": 0, "too_close_to_tell": 1}, "mean_difference": 0.187, "mean_absolute_difference_as_percent_of_the_mean_size": 41.5, "mean_absolute_difference_in_changes_between_members_as_percent_of_their_mean_size": 100.0}}}, {"quantity": "activation energy of that mover's dilute flux in the easiest direction less the perfect crystal's, in eV (with the segregation energy counted)", "methods_and_checks": ["r²SCAN forms and saddles in the DFT code, from a learned potential's search, with the other methods as single points on those structures, scaled to their own lattices. They're at 0 K, with one defect in a small periodic cell. Each migration barrier counts from the lowest state in its own cell, so a boundary that binds the mover can have a higher one than the crystal and still carry more. A migration barrier leaves out the cost of forming the defect. No antisites were sought. Too few measurements could be compared to pass or fail our migration barriers in conducting compounds. The mean error of r²SCAN was 1.56 eV for 3 loosely measured activation energies of guests in films of TiN (205% of their size, with all of ours too high). Such measurements disagree widely, and a film may have open gaps between its grains."], "members": [{"member": "Σ5 (310)[001] symmetric tilt boundary", "r²SCAN": -1.35, "PBEsol": -1.33, "RPBE": -1.15}, {"member": "Σ13 (510)[001] symmetric tilt boundary", "r²SCAN": -1.38, "PBEsol": -1.31, "RPBE": -1.18}, {"member": "Σ3 (112)[1-10] symmetric tilt boundary", "r²SCAN": -1.95, "PBEsol": -2.3, "RPBE": -1.95}], "agreement": {"margin": 0.05, "PBEsol against r²SCAN": {"on_each_member's_sign": {"agree": 3, "disagree": 0}, "on_each_pair's_order": {"agree": 2, "disagree": 0, "too_close_to_tell": 1}, "mean_difference": -0.0867, "mean_absolute_difference_as_percent_of_the_mean_size": 9.4, "mean_absolute_difference_in_changes_between_members_as_percent_of_their_mean_size": 70.0}, "RPBE against r²SCAN": {"on_each_member's_sign": {"agree": 3, "disagree": 0}, "on_each_pair's_order": {"agree": 2, "disagree": 0, "too_close_to_tell": 1}, "mean_difference": 0.133, "mean_absolute_difference_as_percent_of_the_mean_size": 8.5, "mean_absolute_difference_in_changes_between_members_as_percent_of_their_mean_size": 33.3}}}]}